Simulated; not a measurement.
{"series": "Adsorption of the hydrides of group 16 on bare NiSi(010), in the setting Pnma, whose b is the shortest axis", "what_changes": "the element", "about": "These values are gathered from the members' own records, and the series may have further members that aren't given here. A pair of members is compared in the methods that have both. The methods disagree on it if two put it in opposite orders, each by more than any stated margin, and it's otherwise too close to tell if one is within that margin. Signs are counted likewise. A percentage is null where the mean size is within the margin. Agreement between methods doesn't show that they're right.", "quantities": [{"quantity": "adsorption energy, in eV", "methods_and_checks": ["Plane-wave PAW DFT, with one adsorbate in a periodic slab's cell. A learned potential proposed the poses, r²SCAN+rVV10 relaxed the best, and the other functionals took its lowest structure, which they relaxed again on metals and left as it was elsewhere, so another form may be lower in them. Each value is for the lowest structure found in which the adsorbate stays whole, counted from the clean slab and the free adsorbate, and is negative for binding. A member that reacted in every start, or in effect in its lowest structure, is missing. Reactions weren't searched for and no barrier was calculated, so a member with no remark on a lower product may be only metastable too. Members can also differ in their cell, as each one's coverage shows, and unlike surfaces in their slab's thickness and in how fully they're ended."], "members": [{"member": "H2O", "note": "0.9 per nm²; O bonded to the surface's Si at 1.90 Å; counted from a metastable form of the clean slab; its class is unchecked against measurements", "r²SCAN+rVV10": -0.81, "rev-vdW-DF2": -0.61, "vdW-DF2": -0.28, "RPBE": -0.27}, {"member": "H2S", "note": "0.9 per nm²; S bonded to the surface's Ni at 2.17 Å, with 2 Ni–Si and 1 Si–Si bonds of the slab opened; counted from a metastable form of the clean slab; the search also met a lower product of a reaction, at -2.02 eV in r²SCAN+rVV10; its class is unchecked against measurements", "r²SCAN+rVV10": -1.12, "vdW-DF2": -0.12, "RPBE": -0.41}, {"member": "H2Se", "note": "0.9 per nm²; Se bonded to the surface's Ni at 2.42 Å; counted from a metastable form of the clean slab; the search also met a lower product of a reaction, at -3.25 eV in r²SCAN+rVV10; its class is unchecked against measurements", "r²SCAN+rVV10": -0.86, "vdW-DF2": -0.36, "RPBE": -0.31}], "agreement": {"margin": 0.05, "all methods": {"on_each_member's_sign": {"agree": 3, "disagree": 0}, "on_each_pair's_order": {"agree": 0, "disagree": 2, "too_close_to_tell": 1}}, "vdW-DF2 against r²SCAN+rVV10": {"on_each_member's_sign": {"agree": 3, "disagree": 0}, "on_each_pair's_order": {"agree": 0, "disagree": 2, "too_close_to_tell": 1}, "mean_difference": 0.677, "mean_absolute_difference_as_percent_of_the_mean_size": 72.8, "mean_absolute_difference_in_changes_between_members_as_percent_of_their_mean_size": 161.3}, "RPBE against r²SCAN+rVV10": {"on_each_member's_sign": {"agree": 3, "disagree": 0}, "on_each_pair's_order": {"agree": 2, "disagree": 0, "too_close_to_tell": 1}, "mean_difference": 0.6, "mean_absolute_difference_as_percent_of_the_mean_size": 64.5, "mean_absolute_difference_in_changes_between_members_as_percent_of_their_mean_size": 54.8}}}]}